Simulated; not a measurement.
{"material": "F-43m CdSe(110) on P4₂/mnm MgF₂(110)", "family": "junctions of semiconductors and insulators", "design": {"substrate": "MgF2", "film": "CdSe F-43m", "fit": 1}, "method": "One abrupt interface between two stoichiometric slabs in vacuum, at 0 K, with the film strained to the substrate. Indices are on the axes of each space group's standard setting. Each crystal was relaxed beforehand in r²SCAN+rVV10 in VASP. The learned potential PET-MAD ranked its faces and endings, and with D3 chose the arrangement, and but for magnetic metals and some other magnets set the film's thinning and inner displacements and each slab's far face, which DFT holds as they are. r²SCAN+rVV10 in our DFT code (PAW, 480 eV, dipole correction) relaxed up to 6 Å on each side of the interface, and the same atoms of each slab alone, for up to three pairs of endings. The values are those of the pair with the highest work of separation less the cost of its two cuts, which is the potential's less what the bare slabs gain in DFT. Band edges are those of the unstrained bulk crystals in HSE06, plus any spin–orbit shift from r²SCAN in VASP, lined up by the atoms' potentials in each slab's middle, and followed to the interface along any field there.", "check_against_measurements": {"summary": "The valence offsets were compared with published measurements on 103 pairs, whatever face was measured, and the conduction offsets on 40, many of them derived from measured gaps. They were 0.91 and 0.93 eV off (root mean square). Half of the valence offsets were within 0.38 eV, but 19 missed by over 1 eV, and the worst by 3.9 eV. Sorted afterwards, those with a face that is said to be made neutral by a partly filled plane, or with a warning of a field, did no better than predicting no change, and those with a gap of over 6 eV were about 1.2 eV off. The work and the dipole are unchecked. About a fifth of the library was added after this comparison: most of its magnets, ordered alloys and semimetals, every crystal of over 24 atoms, and those with Pr, Nd or a noble gas.", "properties": {"valence offset": {"bar": "missed, with a mean error in a change of 0.92 eV, against a bar of 0.35 and 1.76 for predicting no change", "least_change_taken_as_resolved": "0.95 eV"}, "conduction offset": {"bar": "missed, with a mean error in a change of 0.70 eV, against a bar of 0.35 and 1.42 for predicting no change", "least_change_taken_as_resolved": "0.95 eV"}}}, "known_limit": "Our DFT code often warns that a k-mesh, which is shifted off Γ, lacks the crystal's symmetry. For 107 bulk crystals with that warning, the HSE06 gaps were within 0.1 eV of VASP's. Its effect on the slabs is untested.", "warnings": ["Nothing tests how far the two crystals would react in time, or whether this interface could be grown. Other faces, endings or oxygen contents can give very different values."], "substrate": {"formula": "MgF2", "space_group": "P4_2/mnm", "lattice_lengths_A": [4.586, 4.586, 3.027], "face": "(110)", "cells_in_the_ending": 1, "outer_planes_before_relaxing": "F, Mg₂F₂ at 1.3 Å, F at 2.6 Å", "on_the_relaxed_bare_face": "each element's outermost atom lies at a depth of 0.0 Å for F and 1.1 Å for Mg", "hse06_gap_eV": 9.63, "r2scan_rvv10_gap_without_spin_orbit_coupling_eV": 8.14, "spin_orbit_coupling_included": false, "bare_ionisation_energy_eV": 11.38, "bare_electron_affinity_eV": 1.74}, "film": {"formula": "CdSe", "space_group": "F-43m", "lattice_lengths_A": [6.111, 6.111, 6.111], "face": "(110)", "cells_in_the_ending": 1, "outer_planes_before_relaxing": "CdSe, CdSe at 2.2 Å", "on_the_relaxed_bare_face": "each element's outermost atom lies at a depth of 0.0 Å for Se and 0.7 Å for Cd", "note": "The lattice lengths are the unstrained crystal's, and the bare levels the strained film's.", "hse06_gap_eV": 1.39, "r2scan_rvv10_gap_without_spin_orbit_coupling_eV": 1.01, "spin_orbit_coupling_included": true, "bare_ionisation_energy_eV": 6.15, "bare_electron_affinity_eV": 4.76}, "fit": "3 cells of CdSe(110) on 4 of MgF₂(110), with [001] along [001], in 78.5 Å² and 210 atoms; the film is strained by +0.1% and −0.9% in the plane and +0.5% along its normal", "values": {"valence_offset_eV": 5.22, "conduction_offset_eV": -3.02, "work_of_separation_J_per_m2": 0.29, "shortest_distance_across_A": 2.43, "interface_dipole_eV": -0.0, "alignment": "straddling (type I), with the lower conduction edge in CdSe and the higher valence edge in CdSe"}, "standard_errors": {}, "definitions": {"valence_offset_eV": "The film's valence edge less the substrate's.", "conduction_offset_eV": "The film's conduction edge less the substrate's.", "work_of_separation_J_per_m2": "The energy to part the interface into two relaxed slabs, with the film still strained.", "shortest_distance_across_A": "The shortest distance between an atom of the substrate and one of the film.", "interface_dipole_eV": "How far joining raises the film's levels against the substrate's, from where a common vacuum level puts them."}, "search": ["the learned potential PET-MAD, with D3's dispersion, relaxed 32 placings, and has a work of separation of 0.33 J/m² for this one", "MgF₂ ends, before relaxing and in one cell of its face, in F, Mg₂F₂ at 1.3 Å, F at 2.6 Å", "CdSe ends, before relaxing and in one cell of its face, in CdSe, CdSe at 2.2 Å"], "other_endings": [], "bonding": "shortest distance across 2.43 Å (Cd–F, the film's atom first); contacts within 1.17 times their covalent radii and 0.7 Å of both atoms' shortest: Se–Mg 1.3 per nm² at 2.98 Å", "structure": {"cell_A": [[6.053, 0.0, 0.0], [0.0, 12.972, 0.0], [0.0, 0.0, 56.0]], "symbols": "F Mg Mg F F F F Mg Mg F F F F Mg Mg F F F F Mg Mg F F F F Mg Mg F F F F Mg Mg F F F F Mg Mg F F F F Mg Mg F F F F Mg Mg F F F F Mg Mg F F F F Mg Mg F F F F Mg Mg F F F F Mg Mg F F F F Mg Mg F F F F Mg Mg F F F F Mg Mg F F F F Mg Mg F F F F Mg Mg F F F F Mg Mg F F F F Mg Mg F F F F Mg Mg F F F F Mg Mg F F F F Mg Mg F F F F Mg Mg F F F Cd Se Cd Se Cd Se Cd Se Cd Se Cd Se Cd Se Cd Se Cd Se Cd Se Cd Se Cd Se Cd Se Cd Se Cd Se Cd Se Cd Se Cd Se Cd Se Cd Se Cd Se Cd Se Cd Se Cd Se Cd Se Cd Se Cd Se Cd Se Cd Se Cd Se Cd Se Cd Se Cd Se", "substrate_atoms": 144, "positions_from_the_learned_potential_A": [[6.05, 0.01, 6.61], [0.0, 3.24, 8.01], [1.51, 0.0, 7.76], [1.52, 2.02, 7.81], [1.52, 4.47, 7.79], [6.05, 12.97, 9.16], [6.05, 3.25, 9.92], [0.0, 0.0, 11.14], [1.51, 3.24, 11.22], [1.51, 5.2, 11.18], [1.51, 1.29, 11.17], [0.0, 3.24, 12.47], [0.0, 0.0, 13.15], [0.0, 3.24, 14.43], [1.51, 0.0, 14.43], [1.51, 1.96, 14.43], [1.51, 4.52, 14.43], [0.0, 0.0, 15.71], [0.0, 3.24, 16.39], [0.0, 0.0, 17.67], [1.51, 3.24, 17.67], [1.51, 5.21, 17.67], [1.51, 1.28, 17.67], [0.0, 3.24, 18.95], [0.0, 0.0, 19.64], [0.0, 3.25, 20.93], [1.5, 12.97, 20.89], [1.51, 1.97, 20.94], [1.52, 4.54, 20.92], [0.01, 12.97, 22.23], [0.03, 3.33, 22.9], [6.03, 0.0, 24.24], [1.52, 3.2, 24.29], [1.52, 5.24, 24.41], [1.54, 1.22, 24.22], [6.05, 2.97, 25.38], [6.05, 6.49, 6.61], [0.0, 9.73, 8.01], [1.51, 6.49, 7.76], [1.52, 8.5, 7.81], [1.52, 10.96, 7.79], [6.05, 6.48, 9.16], [6.05, 9.73, 9.92], [0.0, 6.49, 11.14], [1.51, 9.73, 11.22], [1.51, 11.69, 11.18], [1.51, 7.77, 11.17], [0.0, 9.73, 12.47], [0.0, 6.49, 13.15], [0.0, 9.73, 14.43], [1.51, 6.49, 14.43], [1.51, 8.45, 14.43], [1.51, 11.01, 14.43], [0.0, 6.49, 15.71], [0.0, 9.73, 16.39], [0.0, 6.49, 17.67], [1.51, 9.73, 17.67], [1.51, 11.69, 17.67], [1.51, 7.77, 17.67], [0.0, 9.73, 18.95], [0.0, 6.49, 19.64], [0.0, 9.72, 20.93], [1.51, 6.49, 20.89], [1.52, 8.43, 20.92], [1.51, 11.0, 20.94], [0.01, 6.48, 22.25], [0.03, 9.65, 22.9], [6.05, 6.49, 24.2], [1.52, 9.77, 24.29], [1.54, 11.75, 24.23], [1.52, 7.73, 24.4], [6.04, 9.99, 25.39], [3.02, 0.01, 6.61], [3.03, 3.24, 8.01], [4.54, 0.0, 7.76], [4.54, 2.02, 7.81], [4.54, 4.47, 7.79], [3.02, 12.97, 9.16], [3.03, 3.25, 9.92], [3.03, 0.0, 11.14], [4.54, 3.24, 11.22], [4.54, 5.2, 11.18], [4.54, 1.29, 11.17], [3.03, 3.24, 12.47], [3.03, 0.0, 13.15], [3.03, 3.24, 14.43], [4.54, 0.0, 14.43], [4.54, 1.96, 14.43], [4.54, 4.52, 14.43], [3.03, 0.0, 15.71], [3.03, 3.24, 16.39], [3.03, 0.0, 17.67], [4.54, 3.24, 17.67], [4.54, 5.21, 17.67], [4.54, 1.28, 17.67], [3.03, 3.24, 18.95], [3.03, 0.0, 19.64], [3.02, 3.24, 20.94], [4.55, 12.97, 20.9], [4.54, 1.97, 20.96], [4.54, 4.54, 20.94], [3.01, 12.97, 22.13], [3.01, 3.32, 22.94], [3.02, 12.97, 24.01], [4.55, 3.22, 24.23], [4.52, 5.24, 24.33], [4.49, 1.25, 24.1], [3.06, 3.07, 25.51], [3.02, 6.49, 6.61], [3.03, 9.73, 8.01], [4.54, 6.49, 7.76], [4.54, 8.5, 7.81], [4.54, 10.96, 7.79], [3.02, 6.48, 9.16], [3.03, 9.73, 9.92], [3.03, 6.49, 11.14], [4.54, 9.73, 11.22], [4.54, 11.69, 11.18], [4.54, 7.77, 11.17], [3.03, 9.73, 12.47], [3.03, 6.49, 13.15], [3.03, 9.73, 14.43], [4.54, 6.49, 14.43], [4.54, 8.45, 14.43], [4.54, 11.01, 14.43], [3.03, 6.49, 15.71], [3.03, 9.73, 16.39], [3.03, 6.49, 17.67], [4.54, 9.73, 17.67], [4.54, 11.69, 17.67], [4.54, 7.77, 17.67], [3.03, 9.73, 18.95], [3.03, 6.49, 19.64], [3.02, 9.73, 20.94], [4.54, 6.49, 20.9], [4.54, 8.44, 20.94], [4.54, 11.0, 20.95], [3.02, 6.48, 22.2], [3.01, 9.66, 22.94], [3.02, 6.49, 24.1], [4.55, 9.75, 24.22], [4.5, 11.72, 24.1], [4.52, 7.73, 24.32], [3.06, 9.89, 25.51], [4.05, 10.8, 48.66], [5.26, 12.96, 49.39], [0.55, 12.96, 47.15], [2.07, 10.79, 46.98], [3.61, 10.78, 44.82], [5.14, 12.95, 44.9], [0.54, 12.94, 42.7], [2.07, 10.77, 42.7], [3.57, 10.77, 40.53], [5.09, 12.94, 40.53], [0.54, 12.94, 38.35], [2.07, 10.77, 38.35], [3.57, 10.77, 36.18], [5.09, 12.94, 36.18], [0.54, 12.94, 34.01], [2.07, 10.77, 34.01], [3.53, 10.87, 31.78], [5.18, 12.95, 31.72], [0.51, 12.96, 29.37], [2.13, 10.85, 29.52], [3.99, 10.63, 27.61], [5.15, 12.97, 27.1], [4.05, 2.15, 48.66], [5.26, 4.31, 49.39], [0.55, 4.31, 47.15], [2.07, 2.15, 46.98], [3.61, 2.14, 44.82], [5.14, 4.3, 44.9], [0.54, 4.29, 42.7], [2.07, 2.13, 42.7], [3.57, 2.13, 40.53], [5.09, 4.29, 40.53], [0.54, 4.29, 38.35], [2.07, 2.13, 38.35], [3.57, 2.13, 36.18], [5.09, 4.29, 36.18], [0.54, 4.29, 34.01], [2.07, 2.13, 34.01], [3.53, 2.05, 31.79], [5.08, 4.21, 31.87], [0.58, 4.2, 29.69], [2.14, 2.09, 29.52], [3.99, 2.33, 27.61], [5.22, 4.59, 27.58], [4.05, 6.47, 48.66], [5.26, 8.63, 49.39], [0.55, 8.63, 47.15], [2.07, 6.47, 46.98], [3.61, 6.46, 44.82], [5.14, 8.62, 44.9], [0.54, 8.61, 42.7], [2.07, 6.45, 42.7], [3.57, 6.45, 40.53], [5.09, 8.61, 40.53], [0.54, 8.61, 38.35], [2.07, 6.45, 38.35], [3.57, 6.45, 36.18], [5.09, 8.61, 36.18], [0.54, 8.61, 34.01], [2.07, 6.45, 34.01], [3.75, 6.46, 32.0], [5.08, 8.72, 31.88], [0.57, 8.74, 29.69], [1.87, 6.47, 30.14], [3.83, 6.47, 28.58], [5.21, 8.36, 27.57]], "relaxed_positions_A": [[6.05, 0.01, 6.61], [0.0, 3.24, 8.01], [1.51, 0.0, 7.76], [1.52, 2.02, 7.81], [1.52, 4.47, 7.79], [6.05, 12.97, 9.16], [6.05, 3.25, 9.92], [0.0, 0.0, 11.14], [1.51, 3.24, 11.22], [1.51, 5.2, 11.18], [1.51, 1.29, 11.17], [0.0, 3.24, 12.47], [0.0, 0.0, 13.15], [0.0, 3.24, 14.43], [1.51, 0.0, 14.43], [1.51, 1.96, 14.43], [1.51, 4.52, 14.43], [0.0, 0.0, 15.71], [0.0, 3.24, 16.39], [0.0, 0.0, 17.67], [1.51, 3.24, 17.67], [1.51, 5.21, 17.67], [1.51, 1.28, 17.67], [0.0, 3.24, 18.95], [0.0, 0.0, 19.64], [0.01, 3.25, 20.94], [1.5, 12.97, 20.9], [1.51, 1.97, 20.93], [1.52, 4.54, 20.91], [0.02, 12.97, 22.22], [0.03, 3.34, 22.9], [6.04, -0.0, 24.24], [1.53, 3.2, 24.31], [1.53, 5.24, 24.4], [1.55, 1.22, 24.21], [6.06, 2.96, 25.38], [6.05, 6.49, 6.61], [0.0, 9.73, 8.01], [1.51, 6.49, 7.76], [1.52, 8.5, 7.81], [1.52, 10.96, 7.79], [6.05, 6.48, 9.16], [6.05, 9.73, 9.92], [0.0, 6.49, 11.14], [1.51, 9.73, 11.22], [1.51, 11.69, 11.18], [1.51, 7.77, 11.17], [0.0, 9.73, 12.47], [0.0, 6.49, 13.15], [0.0, 9.73, 14.43], [1.51, 6.49, 14.43], [1.51, 8.45, 14.43], [1.51, 11.01, 14.43], [0.0, 6.49, 15.71], [0.0, 9.73, 16.39], [0.0, 6.49, 17.67], [1.51, 9.73, 17.67], [1.51, 11.69, 17.67], [1.51, 7.77, 17.67], [0.0, 9.73, 18.95], [0.0, 6.49, 19.64], [0.01, 9.72, 20.94], [1.51, 6.49, 20.9], [1.52, 8.43, 20.91], [1.51, 11.0, 20.93], [0.01, 6.48, 22.25], [0.03, 9.63, 22.9], [6.05, 6.48, 24.2], [1.53, 9.76, 24.31], [1.55, 11.75, 24.22], [1.53, 7.73, 24.4], [6.05, 10.0, 25.38], [3.02, 0.01, 6.61], [3.03, 3.24, 8.01], [4.54, 0.0, 7.76], [4.54, 2.02, 7.81], [4.54, 4.47, 7.79], [3.02, 12.97, 9.16], [3.03, 3.25, 9.92], [3.03, 0.0, 11.14], [4.54, 3.24, 11.22], [4.54, 5.2, 11.18], [4.54, 1.29, 11.17], [3.03, 3.24, 12.47], [3.03, 0.0, 13.15], [3.03, 3.24, 14.43], [4.54, 0.0, 14.43], [4.54, 1.96, 14.43], [4.54, 4.52, 14.43], [3.03, 0.0, 15.71], [3.03, 3.24, 16.39], [3.03, 0.0, 17.67], [4.54, 3.24, 17.67], [4.54, 5.21, 17.67], [4.54, 1.28, 17.67], [3.03, 3.24, 18.95], [3.03, 0.0, 19.64], [3.03, 3.25, 20.95], [4.55, 12.97, 20.92], [4.54, 1.97, 20.94], [4.54, 4.54, 20.92], [3.01, 12.97, 22.14], [3.02, 3.32, 22.93], [3.04, 12.97, 24.04], [4.56, 3.22, 24.24], [4.53, 5.24, 24.31], [4.51, 1.25, 24.08], [3.06, 3.07, 25.5], [3.02, 6.49, 6.61], [3.03, 9.73, 8.01], [4.54, 6.49, 7.76], [4.54, 8.5, 7.81], [4.54, 10.96, 7.79], [3.02, 6.48, 9.16], [3.03, 9.73, 9.92], [3.03, 6.49, 11.14], [4.54, 9.73, 11.22], [4.54, 11.69, 11.18], [4.54, 7.77, 11.17], [3.03, 9.73, 12.47], [3.03, 6.49, 13.15], [3.03, 9.73, 14.43], [4.54, 6.49, 14.43], [4.54, 8.45, 14.43], [4.54, 11.01, 14.43], [3.03, 6.49, 15.71], [3.03, 9.73, 16.39], [3.03, 6.49, 17.67], [4.54, 9.73, 17.67], [4.54, 11.69, 17.67], [4.54, 7.77, 17.67], [3.03, 9.73, 18.95], [3.03, 6.49, 19.64], [3.03, 9.73, 20.95], [4.54, 6.49, 20.91], [4.54, 8.44, 20.92], [4.54, 11.0, 20.94], [3.02, 6.48, 22.21], [3.02, 9.65, 22.93], [3.03, 6.48, 24.13], [4.56, 9.75, 24.24], [4.51, 11.72, 24.08], [4.53, 7.73, 24.3], [3.06, 9.89, 25.5], [4.03, 10.82, 48.67], [5.24, 12.98, 49.4], [0.53, 12.98, 47.16], [2.05, 10.81, 46.99], [3.59, 10.8, 44.83], [5.11, 12.97, 44.91], [0.52, 12.96, 42.71], [2.04, 10.8, 42.71], [3.55, 10.8, 40.54], [5.07, 12.96, 40.54], [0.52, 12.96, 38.36], [2.04, 10.8, 38.36], [3.55, 10.8, 36.19], [5.07, 12.96, 36.19], [0.52, 12.96, 34.02], [2.04, 10.8, 34.02], [3.5, 10.89, 31.81], [5.17, 12.96, 31.71], [0.47, 12.96, 29.37], [2.11, 10.86, 29.54], [3.96, 10.64, 27.63], [5.11, 12.97, 27.08], [4.03, 2.17, 48.67], [5.24, 4.33, 49.4], [0.53, 4.33, 47.16], [2.05, 2.17, 46.99], [3.59, 2.16, 44.83], [5.11, 4.32, 44.91], [0.52, 4.31, 42.71], [2.04, 2.15, 42.71], [3.55, 2.15, 40.54], [5.07, 4.31, 40.54], [0.52, 4.31, 38.36], [2.04, 2.15, 38.36], [3.55, 2.15, 36.19], [5.07, 4.31, 36.19], [0.52, 4.31, 34.02], [2.04, 2.15, 34.02], [3.5, 2.05, 31.81], [5.05, 4.21, 31.89], [0.56, 4.21, 29.73], [2.11, 2.09, 29.54], [3.96, 2.32, 27.64], [5.21, 4.58, 27.58], [4.03, 6.49, 48.67], [5.24, 8.65, 49.4], [0.53, 8.65, 47.16], [2.05, 6.49, 46.99], [3.59, 6.48, 44.83], [5.11, 8.64, 44.91], [0.52, 8.63, 42.71], [2.04, 6.47, 42.71], [3.55, 6.47, 40.54], [5.07, 8.63, 40.54], [0.52, 8.63, 38.36], [2.04, 6.47, 38.36], [3.55, 6.47, 36.19], [5.07, 8.63, 36.19], [0.52, 8.63, 34.02], [2.04, 6.47, 34.02], [3.72, 6.47, 32.02], [5.05, 8.73, 31.88], [0.56, 8.74, 29.73], [1.86, 6.48, 30.13], [3.83, 6.48, 28.56], [5.21, 8.38, 27.58]], "largest_force_eV_per_A": 0.054}, "run_times": ["structure search with the learned potential PET-MAD and D3 (210 atoms): 312 s on 16 vCPUs (AMD EPYC).", "r²SCAN+rVV10 potentials and edges of a bulk crystal in our DFT code, 2 runs (2 to 6 atoms): 3 to 6 s each on 16 vCPUs (AMD EPYC, Intel Xeon).", "HSE06 band edges of a bulk crystal in our DFT code, 2 runs (2 to 6 atoms): 5 to 11 s each on 16 vCPUs (Intel Xeon).", "r²SCAN+rVV10 relaxation of a slab in our DFT code, 3 runs (66 to 210 atoms): 128 to 1,344 s each on 16 vCPUs (AMD EPYC).", "r²SCAN+rVV10 single point of a slab in our DFT code, 3 runs (66 to 210 atoms): 62 to 300 s each on 16 vCPUs (AMD EPYC)."]}